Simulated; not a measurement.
{"series": "Diffusion of Fe along interfaces of Mo (bcc)", "what_changes": "the liner or cap", "about": "These values are gathered from the members' own records, and the series may have further members that aren't given here. A pair of members is compared in the methods that have both. The methods disagree on it if two put it in opposite orders, each by more than any stated margin, and it's otherwise too close to tell if one is within that margin. Signs are counted likewise. A percentage is null where the mean size is within the margin. Agreement between methods doesn't show that they're right.", "quantities": [{"quantity": "activation energy in the easiest direction, in eV", "methods_and_checks": ["r²SCAN forms and saddles in the DFT code, from a learned potential's search, with the other methods as single points on those structures, scaled to their own lattices. They're at 0 K, with one defect in a small periodic cell. Each activation energy counts from the lowest state in its own cell, so an interface that binds the mover can have a higher one than the crystal and still carry more. H, B, C, N and O were made to travel only as interstitials. Guests weren't tried inside the liner or cap. This sort missed its lab check, of activation energies along wires' interfaces. Differences between liners or caps were off by 0.39 eV, or 128% of their measured size. Real liners and caps are often amorphous, and ours are crystals."], "members": [{"member": "coincidence interface of Mo(001) with TiN(001)", "note": "For Fe as an interstitial, or on a site beside an interstitial Mo atom, at the interface: at its highest point in either direction the two sides have sheared by 0.5 Å, which one defect couldn't do to a wide interface, so that barrier may depend on the cell's width.", "r²SCAN": 3.2, "PBEsol": 3.55, "RPBE": 3.07}, {"member": "coincidence interface of Mo(110) with Ti-terminated TiN(111)", "r²SCAN": 4.09, "PBEsol": 3.56, "RPBE": 3.63}, {"member": "coincidence interface of Mo(110) with β-Si3N4(0001)", "r²SCAN": 3.37, "PBEsol": 3.61, "RPBE": 3.37}], "agreement": {"margin": 0.05, "PBEsol against r²SCAN": {"on_each_member's_sign": {"agree": 3, "disagree": 0}, "on_each_pair's_order": {"agree": 1, "disagree": 0, "too_close_to_tell": 2}, "mean_difference": 0.02, "mean_absolute_difference_as_percent_of_the_mean_size": 10.5, "mean_absolute_difference_in_changes_between_members_as_percent_of_their_mean_size": 98.9}, "RPBE against r²SCAN": {"on_each_member's_sign": {"agree": 3, "disagree": 0}, "on_each_pair's_order": {"agree": 3, "disagree": 0}, "mean_difference": -0.197, "mean_absolute_difference_as_percent_of_the_mean_size": 5.5, "mean_absolute_difference_in_changes_between_members_as_percent_of_their_mean_size": 51.7}}}, {"quantity": "segregation energy of the lowest state, in eV (negative where it's bound)", "methods_and_checks": ["r²SCAN forms and saddles in the DFT code, from a learned potential's search, with the other methods as single points on those structures, scaled to their own lattices. They're at 0 K, with one defect in a small periodic cell. Each activation energy counts from the lowest state in its own cell, so an interface that binds the mover can have a higher one than the crystal and still carry more. H, B, C, N and O were made to travel only as interstitials. Guests weren't tried inside the liner or cap. This sort missed its lab check, of activation energies along wires' interfaces. Differences between liners or caps were off by 0.39 eV, or 128% of their measured size. Real liners and caps are often amorphous, and ours are crystals."], "members": [{"member": "coincidence interface of Mo(001) with TiN(001)", "note": "For Fe as an interstitial, or on a site beside an interstitial Mo atom, at the interface: at its highest point in either direction the two sides have sheared by 0.5 Å, which one defect couldn't do to a wide interface, so that barrier may depend on the cell's width.", "r²SCAN": -1.53, "PBEsol": -1.91, "RPBE": -1.65}, {"member": "coincidence interface of Mo(110) with Ti-terminated TiN(111)", "r²SCAN": -0.14, "PBEsol": -0.19, "RPBE": -0.16}, {"member": "coincidence interface of Mo(110) with β-Si3N4(0001)", "r²SCAN": -0.83, "PBEsol": -1.17, "RPBE": -0.96}], "agreement": {"margin": 0.05, "PBEsol against r²SCAN": {"on_each_member's_sign": {"agree": 3, "disagree": 0}, "on_each_pair's_order": {"agree": 3, "disagree": 0}, "mean_difference": -0.257, "mean_absolute_difference_as_percent_of_the_mean_size": 30.8, "mean_absolute_difference_in_changes_between_members_as_percent_of_their_mean_size": 23.7}, "RPBE against r²SCAN": {"on_each_member's_sign": {"agree": 3, "disagree": 0}, "on_each_pair's_order": {"agree": 3, "disagree": 0}, "mean_difference": -0.09, "mean_absolute_difference_as_percent_of_the_mean_size": 10.8, "mean_absolute_difference_in_changes_between_members_as_percent_of_their_mean_size": 7.9}}}, {"quantity": "activation energy in the easiest direction less the perfect crystal's, in eV", "methods_and_checks": ["r²SCAN forms and saddles in the DFT code, from a learned potential's search, with the other methods as single points on those structures, scaled to their own lattices. They're at 0 K, with one defect in a small periodic cell. Each activation energy counts from the lowest state in its own cell, so an interface that binds the mover can have a higher one than the crystal and still carry more. H, B, C, N and O were made to travel only as interstitials. Guests weren't tried inside the liner or cap. This sort missed its lab check, of activation energies along wires' interfaces. Differences between liners or caps were off by 0.39 eV, or 128% of their measured size. Real liners and caps are often amorphous, and ours are crystals."], "members": [{"member": "coincidence interface of Mo(001) with TiN(001)", "note": "For Fe as an interstitial, or on a site beside an interstitial Mo atom, at the interface: at its highest point in either direction the two sides have sheared by 0.5 Å, which one defect couldn't do to a wide interface, so that barrier may depend on the cell's width.", "r²SCAN": -1.12, "PBEsol": -0.48, "RPBE": -0.75}, {"member": "coincidence interface of Mo(110) with Ti-terminated TiN(111)", "r²SCAN": -0.23, "PBEsol": -0.46, "RPBE": -0.18}, {"member": "coincidence interface of Mo(110) with β-Si3N4(0001)", "r²SCAN": -0.95, "PBEsol": -0.42, "RPBE": -0.44}], "agreement": {"margin": 0.05, "PBEsol against r²SCAN": {"on_each_member's_sign": {"agree": 3, "disagree": 0}, "on_each_pair's_order": {"agree": 1, "disagree": 0, "too_close_to_tell": 2}, "mean_difference": 0.313, "mean_absolute_difference_as_percent_of_the_mean_size": 60.9, "mean_absolute_difference_in_changes_between_members_as_percent_of_their_mean_size": 97.8}, "RPBE against r²SCAN": {"on_each_member's_sign": {"agree": 3, "disagree": 0}, "on_each_pair's_order": {"agree": 3, "disagree": 0}, "mean_difference": 0.31, "mean_absolute_difference_as_percent_of_the_mean_size": 40.4, "mean_absolute_difference_in_changes_between_members_as_percent_of_their_mean_size": 51.7}}}, {"quantity": "activation energy of that mover's dilute flux in the easiest direction less the perfect crystal's, in eV (with the segregation energy counted)", "methods_and_checks": ["r²SCAN forms and saddles in the DFT code, from a learned potential's search, with the other methods as single points on those structures, scaled to their own lattices. They're at 0 K, with one defect in a small periodic cell. Each activation energy counts from the lowest state in its own cell, so an interface that binds the mover can have a higher one than the crystal and still carry more. H, B, C, N and O were made to travel only as interstitials. Guests weren't tried inside the liner or cap. This sort missed its lab check, of activation energies along wires' interfaces. Differences between liners or caps were off by 0.39 eV, or 128% of their measured size. Real liners and caps are often amorphous, and ours are crystals."], "members": [{"member": "coincidence interface of Mo(001) with TiN(001)", "note": "For Fe as an interstitial, or on a site beside an interstitial Mo atom, at the interface: at its highest point in either direction the two sides have sheared by 0.5 Å, which one defect couldn't do to a wide interface, so that barrier may depend on the cell's width.", "r²SCAN": -2.65, "PBEsol": -2.39, "RPBE": -2.4}, {"member": "coincidence interface of Mo(110) with Ti-terminated TiN(111)", "r²SCAN": -0.37, "PBEsol": -0.65, "RPBE": -0.35}, {"member": "coincidence interface of Mo(110) with β-Si3N4(0001)", "r²SCAN": -1.78, "PBEsol": -1.6, "RPBE": -1.4}], "agreement": {"margin": 0.05, "PBEsol against r²SCAN": {"on_each_member's_sign": {"agree": 3, "disagree": 0}, "on_each_pair's_order": {"agree": 3, "disagree": 0}, "mean_difference": 0.0533, "mean_absolute_difference_as_percent_of_the_mean_size": 15.0, "mean_absolute_difference_in_changes_between_members_as_percent_of_their_mean_size": 23.7}, "RPBE against r²SCAN": {"on_each_member's_sign": {"agree": 3, "disagree": 0}, "on_each_pair's_order": {"agree": 3, "disagree": 0}, "mean_difference": 0.217, "mean_absolute_difference_as_percent_of_the_mean_size": 13.5, "mean_absolute_difference_in_changes_between_members_as_percent_of_their_mean_size": 15.8}}}]}